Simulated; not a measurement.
{"series": "Single impacts of Ar at 50 eV on bare faces of the class: metal, along the normal, aimed at a point 0.1 Å from the highest atom of the first element in the host's formula", "what_changes": "the material or face, and with it the cell", "about": "These values are gathered from the members' own records, and the series may have further members that aren't given here. A pair of members is compared in the methods that have both. The methods disagree on it if two put it in opposite orders, each by more than any stated margin, and it's otherwise too close to tell if one is within that margin. Signs are counted likewise. A percentage is null where the mean size is within the margin. Agreement between methods doesn't show that they're right.", "quantities": [{"quantity": "the share of its energy that the projectile takes away, in %", "methods_and_checks": ["Each value is from one trajectory of a neutral atom into a slab at rest, by Born–Oppenheimer dynamics in VASP in the functional that is named. In r²SCAN this method passed our check against measured scattering and trapping of noble gases on Pt and W, which doesn't test damage or sputtering. The periodic cells are small, which can change what leaves and the damage. Such cells were tested against much larger ones with Ar, on a learned potential. Where either cell lost an atom off its top, both lost as many in about 70%. The counts of broken bonds differed by 28% of their mean. Bonds are judged by distance."], "members": [{"member": "bare Al(100)", "note": "In r²SCAN: The Ar is reflected, and keeps 2.46 eV (4.9% of its energy). Nothing else leaves within 319 fs. The impact reaches the slab's back, so the slab wasn't relaxed. Its own record lists a doubt.", "r²SCAN": 4.9}, {"member": "bare Cu(100)", "note": "In r²SCAN: The Ar is reflected, and keeps 4.91 eV (9.8% of its energy). Nothing else leaves within 184 fs. The impact reaches the slab's back, so the slab wasn't relaxed. Its own record lists a doubt.", "r²SCAN": 9.8}, {"member": "bare Cu(111)", "note": "In r²SCAN: The Ar is reflected, and keeps 5.21 eV (10.4% of its energy). Nothing else leaves within 531 fs. Once relaxed, atoms of the slab that have moved by over 1 Å: 2 Cu (the deepest began 2.1 Å beneath the host's top), of which 2 took a like atom's place. The furthest move is 2.53 Å. Bonds between its remaining atoms that are broken: 11 Cu–Cu. New ones: 11 Cu–Cu (2.51 to 2.55 Å). That is only a rearrangement, within 0.2 eV of the untouched slab's energy. Its own record lists a doubt.", "r²SCAN": 10.4}, {"member": "bare Mo(110)", "note": "In r²SCAN: The Ar is reflected, and keeps 11.59 eV (23.2% of its energy). Nothing else leaves within 579 fs. Once relaxed, atoms of the slab that have moved by over 1 Å: 3 Mo (the deepest began 2.1 Å beneath the host's top), of which 2 took a like atom's place. The furthest move is 2.64 Å. Bonds between its remaining atoms that are broken: 16 Mo–Mo. New ones: 10 Mo–Mo (2.66 to 3.21 Å). Its own record lists a doubt.", "r²SCAN": 23.2}, {"member": "bare Ru(0001)", "note": "In r²SCAN: The Ar is reflected, and keeps 12.86 eV (25.7% of its energy). Knocked off the top: Ru. Once relaxed, the slab's remaining atoms are within 0.1 Å of their places, and no bond between them is broken or new. Its own record lists a doubt.", "r²SCAN": 25.7}, {"member": "bare W(110)", "note": "In r²SCAN: The Ar is reflected, and keeps 23.82 eV (47.6% of its energy). Nothing else leaves within 421 fs. No bond is left broken or new.", "r²SCAN": 47.6}]}, {"quantity": "the projectile's greatest depth beneath the host's highest atom, in Å", "methods_and_checks": ["Each value is from one trajectory of a neutral atom into a slab at rest, by Born–Oppenheimer dynamics in VASP in the functional that is named. In r²SCAN this method passed our check against measured scattering and trapping of noble gases on Pt and W, which doesn't test damage or sputtering."], "members": [{"member": "bare Al(100)", "note": "Its own record lists a doubt.", "r²SCAN": 0.27}, {"member": "bare Cu(100)", "note": "Its own record lists a doubt.", "r²SCAN": -1.05}, {"member": "bare Cu(111)", "note": "Its own record lists a doubt.", "r²SCAN": -1.05}, {"member": "bare Mo(110)", "note": "Its own record lists a doubt.", "r²SCAN": -1.2}, {"member": "bare Ru(0001)", "note": "Its own record lists a doubt.", "r²SCAN": -1.18}, {"member": "bare W(110)", "r²SCAN": -1.26}]}, {"quantity": "the greatest kinetic energy of any of the slab's atoms, in eV", "methods_and_checks": ["Each value is from one trajectory of a neutral atom into a slab at rest, by Born–Oppenheimer dynamics in VASP in the functional that is named. In r²SCAN this method passed our check against measured scattering and trapping of noble gases on Pt and W, which doesn't test damage or sputtering."], "members": [{"member": "bare Al(100)", "note": "Its own record lists a doubt.", "r²SCAN": 40.87}, {"member": "bare Cu(100)", "note": "Its own record lists a doubt.", "r²SCAN": 41.15}, {"member": "bare Cu(111)", "note": "Its own record lists a doubt.", "r²SCAN": 40.36}, {"member": "bare Mo(110)", "note": "Its own record lists a doubt.", "r²SCAN": 34.86}, {"member": "bare Ru(0001)", "note": "Its own record lists a doubt.", "r²SCAN": 33.23}, {"member": "bare W(110)", "r²SCAN": 24.71}]}, {"quantity": "the potential energy at the step with the greatest force on the projectile, in eV", "methods_and_checks": ["Single points in VASP on structures from one r²SCAN trajectory for each member, counted from the slab at rest and the projectile far away. All the methods share those structures, and what an impact leaves is partly chance, so their agreement doesn't make a jump between members a trend. No such energy has been checked against a measurement."], "members": [{"member": "bare Al(100)", "note": "Its own record lists a doubt.", "r²SCAN": 20.99, "r²SCAN+rVV10": 20.86, "PBEsol": 20.59, "RPBE": 21.63}, {"member": "bare Cu(100)", "note": "Its own record lists a doubt.", "r²SCAN": 31.75, "r²SCAN+rVV10": 31.55, "PBEsol": 30.91, "RPBE": 32.75}, {"member": "bare Cu(111)", "note": "Its own record lists a doubt.", "r²SCAN": 31.79, "r²SCAN+rVV10": 31.59, "PBEsol": 30.93, "RPBE": 32.81}, {"member": "bare Mo(110)", "note": "Its own record lists a doubt.", "r²SCAN": 36.24, "r²SCAN+rVV10": 36.01, "PBEsol": 35.0, "RPBE": 36.74}, {"member": "bare Ru(0001)", "note": "Its own record lists a doubt.", "r²SCAN": 36.86, "r²SCAN+rVV10": 36.65, "PBEsol": 35.88, "RPBE": 37.68}, {"member": "bare W(110)", "r²SCAN": 41.95, "r²SCAN+rVV10": 41.75, "PBEsol": 40.83, "RPBE": 42.75}], "agreement": {"margin": 0.2, "all methods": {"on_each_member's_sign": {"agree": 6, "disagree": 0}, "on_each_pair's_order": {"agree": 14, "disagree": 0, "too_close_to_tell": 1}}, "r²SCAN+rVV10 against r²SCAN": {"on_each_member's_sign": {"agree": 6, "disagree": 0}, "on_each_pair's_order": {"agree": 14, "disagree": 0, "too_close_to_tell": 1}, "mean_difference": -0.195, "mean_absolute_difference_as_percent_of_the_mean_size": 0.6, "mean_absolute_difference_in_changes_between_members_as_percent_of_their_mean_size": 0.4}, "PBEsol against r²SCAN": {"on_each_member's_sign": {"agree": 6, "disagree": 0}, "on_each_pair's_order": {"agree": 14, "disagree": 0, "too_close_to_tell": 1}, "mean_difference": -0.907, "mean_absolute_difference_as_percent_of_the_mean_size": 2.7, "mean_absolute_difference_in_changes_between_members_as_percent_of_their_mean_size": 4.1}, "RPBE against r²SCAN": {"on_each_member's_sign": {"agree": 6, "disagree": 0}, "on_each_pair's_order": {"agree": 14, "disagree": 0, "too_close_to_tell": 1}, "mean_difference": 0.797, "mean_absolute_difference_as_percent_of_the_mean_size": 2.4, "mean_absolute_difference_in_changes_between_members_as_percent_of_their_mean_size": 3.0}}}, {"quantity": "the lasting energy of the relaxed slab and of all that left it, in eV", "methods_and_checks": ["Single points in VASP on structures from one r²SCAN trajectory for each member, counted from the slab at rest and the projectile far away. All the methods share those structures, and what an impact leaves is partly chance, so their agreement doesn't make a jump between members a trend. No such energy has been checked against a measurement. The periodic cells are small, which can change what leaves and the damage. Such cells were tested against much larger ones with Ar, on a learned potential. Where either cell lost an atom off its top, both lost as many in about 70%. The counts of broken bonds differed by 28% of their mean. Bonds are judged by distance."], "members": [{"member": "bare Al(100)", "note": "The impact reaches the slab's back, so the slab wasn't relaxed. Its own record lists a doubt."}, {"member": "bare Cu(100)", "note": "The impact reaches the slab's back, so the slab wasn't relaxed. Its own record lists a doubt."}, {"member": "bare Cu(111)", "note": "One k-point couples the damage to its periodic images, so each method's value includes +0.03 eV, by which a shifted 2×2 mesh changes r²SCAN's on the same structures. Its own record lists a doubt.", "r²SCAN": 0.09, "r²SCAN+rVV10": 0.11, "PBEsol": 0.09, "RPBE": -0.11}, {"member": "bare Mo(110)", "note": "One k-point couples the damage to its periodic images, so each method's value includes +0.52 eV, by which a shifted 2×2 mesh changes r²SCAN's on the same structures. Its own record lists a doubt.", "r²SCAN": 2.97, "r²SCAN+rVV10": 3.07, "PBEsol": 3.04, "RPBE": 2.8}, {"member": "bare Ru(0001)", "note": "One k-point couples the damage to its periodic images, so each method's value includes -0.26 eV, by which a shifted 2×2 mesh changes r²SCAN's on the same structures. Its own record lists a doubt.", "r²SCAN": 7.92, "r²SCAN+rVV10": 8.36, "PBEsol": 9.53, "RPBE": 7.41}, {"member": "bare W(110)", "note": "No bond is left broken or new."}], "agreement": {"margin": 0.3, "all methods": {"on_each_member's_sign": {"agree": 2, "disagree": 0, "too_close_to_tell": 1}, "on_each_pair's_order": {"agree": 3, "disagree": 0}}, "r²SCAN+rVV10 against r²SCAN": {"on_each_member's_sign": {"agree": 2, "disagree": 0, "too_close_to_tell": 1}, "on_each_pair's_order": {"agree": 3, "disagree": 0}, "mean_difference": 0.187, "mean_absolute_difference_as_percent_of_the_mean_size": 5.1, "mean_absolute_difference_in_changes_between_members_as_percent_of_their_mean_size": 5.4}, "PBEsol against r²SCAN": {"on_each_member's_sign": {"agree": 2, "disagree": 0, "too_close_to_tell": 1}, "on_each_pair's_order": {"agree": 3, "disagree": 0}, "mean_difference": 0.56, "mean_absolute_difference_as_percent_of_the_mean_size": 15.3, "mean_absolute_difference_in_changes_between_members_as_percent_of_their_mean_size": 20.6}, "RPBE against r²SCAN": {"on_each_member's_sign": {"agree": 2, "disagree": 0, "too_close_to_tell": 1}, "on_each_pair's_order": {"agree": 3, "disagree": 0}, "mean_difference": -0.293, "mean_absolute_difference_as_percent_of_the_mean_size": 8.0, "mean_absolute_difference_in_changes_between_members_as_percent_of_their_mean_size": 4.3}}}]}